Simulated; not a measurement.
{"formula": "ZnAlCr4S8", "space_group": "F-43m", "property": "magnetocrystalline anisotropy and orbital moments", "method": {"name": "r²SCAN with spin–orbit coupling, by second variation with a local stand-in for r²SCAN's exchange–correlation kernel in the spins' response", "program": "dft", "known_error": "We haven't tested its orbital moments against measurements."}, "notes": ["Orbital moments are means over a site's atoms, within atomic spheres, in second variation, and positive where parallel to the atom's spin.", "The finest k-mesh has 216 points, with 141 empty bands and a smearing of 0.1 eV.", "An element's sites are numbered as they come in the structure.", "The remaining notes are on the crystal's structure and ground state.", "Without a U, r²SCAN can turn an insulating sulfide or selenide with moments into a metal, as r²SCAN did GaV₄S₈ in our tests, though most such metals had no gap in HSE06 either.", "r²SCAN can give a metal moments that are too large, or that the real one lacks, and can choose the wrong order."], "structure": {"cell": {"a": 10.011}, "sites": [["Zn", "4a", 0, 0, 0], ["Al", "4c", 0.25, 0.25, 0.25], ["Cr", "16e", 0.6266, 0.6266, 0.6266], ["S", "16e", 0.3819, 0.3819, 0.3819], ["S", "16e", 0.8659, 0.8659, 0.8659]], "relaxed_in": "r²SCAN", "starting_structure": "a guess, made by putting other elements into another crystal's structure, and relaxing or resizing it with learned potentials"}, "values": {"anisotropy_constant_MJ_per_m3": null, "spin_magnetisation_T": 0.59, "orbital_moments_μB": {"spins along a": {"Cr": -0.019}}}, "ground_state": {"method": "r²SCAN", "program": "dft", "energy_above_hull_meV_per_atom": 20, "magnetic_order": "ferromagnetic"}, "notes_on_the_results": {"notes": ["Spin–orbit coupling is added to the collinear state by second variation. In r²SCAN the spin moments within atomic spheres are Cr 2.88, S1 −0.04, S2 −0.07 μB.", "The crystal and its order are cubic, so to second order in the coupling no direction is favoured. The fourth-order constant that is left isn't calculated. In a metal it is usually some hundredths of a MJ/m³, but can be much more where an atom has a large orbital moment.", "The remaining notes are on the crystal's structure and ground state.", "The ground state's Fermi level lies about 0.8 eV above a gap of about 0.9 eV, with 1 electron between them for every 14 atoms."]}, "run_times": {"this_property": ["r²SCAN single point with force-theorem magnetic anisotropy (14 atoms, 6×6×6 k-mesh, spin-polarised): 42 s on 16 vCPUs (AMD EPYC)."]}}